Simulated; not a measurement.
{"material": "amorphous Al₄₂Si₃₆Y₁₅Ti₇ oxynitride with 31% N", "family": "silicate, aluminate and oxynitride glasses", "design": {"Al": 42, "Mg": 0, "Sr": 0, "La": 0, "Y": 15, "Sc": 0, "Ta": 0, "Ti": 7, "nitrogen": 31}, "nominal_atomic_percent": {"Al": 16.9, "Si": 14.49, "Y": 6.04, "Ti": 2.82, "O": 41.23, "N": 18.52}, "method": "One small cell of this glass, which a learned potential quenched from the melt. r²SCAN in the DFT code relaxed the atoms without spin, in a cell whose volume the potential had set, and HSE06 was run on the result. A gap lies between a cell's highest filled and lowest empty levels at Γ, so tail and defect states count. The formation energy is from the elements' crystals and O₂ and N₂ molecules, with no correction. The quench is many orders of magnitude faster than any real melt's, and the glass has no hydrogen or pores, so a deposited film may be denser or lighter. This composition may crystallise, unmix or lose nitrogen when it is really melted.", "check_against_measurements": "None of these values has been checked against measurements.", "atoms_in_the_cell": {"Al": 14, "N": 15, "O": 34, "Si": 12, "Ti": 2, "Y": 5}, "shows_crystalline_order": false, "formation_energy_ev_per_atom": -2.545, "r2scan_gap_ev": 2.806, "hse06_gap_ev": 3.907, "relaxation": {"converged": true, "steps": 8, "energy_change_ev": -0.158, "largest_force_left_ev_per_angstrom": 0.03}, "structure_from_the_learned_potential": {"cubic_cell_side_angstrom": 10.029, "positions_angstrom": {"Al": [[0.764, 7.495, 3.887], [5.923, 7.08, 2.077], [3.019, 5.569, 5.302], [8.48, 6.596, 5.787], [4.225, 9.747, 7.252], [0.144, 3.681, 1.64], [3.583, 8.07, 3.361], [1.281, 3.688, 7.523], [6.239, 8.722, 4.771], [4.3, 2.879, 7.667], [6.956, 3.964, 1.837], [8.254, 6.003, 2.898], [1.141, 6.751, 1.014], [3.384, 8.7, 0.253]], "N": [[5.886, 3.954, 7.508], [6.383, 0.443, 4.271], [1.428, 5.005, 1.67], [4.633, 9.132, 8.982], [0.757, 8.141, 2.183], [6.365, 7.015, 0.24], [5.11, 1.291, 6.956], [6.003, 6.877, 7.725], [6.086, 3.802, 0.232], [3.109, 6.525, 6.962], [1.124, 5.247, 8.46], [2.571, 4.172, 4.2], [4.018, 5.176, 9.18], [3.764, 2.462, 9.623], [0.727, 2.147, 0.558]], "O": [[1.258, 1.221, 4.935], [8.322, 5.068, 8.633], [6.098, 3.053, 5.072], [7.664, 8.139, 5.606], [9.803, 9.938, 9.153], [8.669, 4.622, 1.796], [8.757, 0.289, 2.57], [0.329, 2.251, 7.951], [9.691, 6.917, 9.978], [4.926, 5.638, 5.478], [2.57, 0.204, 0.772], [7.546, 5.115, 5.761], [2.655, 2.479, 2.109], [0.18, 3.894, 6.082], [4.034, 7.897, 1.676], [8.222, 2.013, 9.277], [0.602, 8.773, 5.197], [4.892, 8.49, 6.065], [0.162, 2.834, 3.213], [5.297, 7.726, 3.691], [2.49, 6.906, 4.198], [2.853, 3.439, 6.854], [7.282, 9.155, 8.781], [9.365, 7.04, 7.281], [7.672, 7.608, 2.513], [6.549, 0.117, 1.386], [2.826, 9.543, 4.0], [4.107, 4.478, 1.839], [2.331, 7.312, 9.682], [7.093, 2.408, 2.519], [7.765, 1.298, 6.404], [2.545, 9.782, 6.788], [6.53, 5.421, 2.776], [9.416, 6.357, 4.253]], "Si": [[6.271, 1.489, 5.649], [4.724, 6.932, 6.679], [2.482, 1.837, 0.577], [4.381, 4.0, 0.276], [1.891, 9.796, 5.341], [9.796, 1.526, 9.321], [2.689, 6.034, 8.572], [7.189, 0.831, 2.756], [9.646, 6.056, 8.594], [6.019, 8.075, 8.978], [2.655, 4.166, 2.496], [6.055, 4.459, 5.904]], "Ti": [[6.288, 5.341, 9.011], [1.115, 3.085, 4.711]], "Y": [[0.903, 0.463, 2.616], [8.315, 3.261, 7.273], [8.504, 8.694, 0.856], [6.14, 1.228, 9.588], [8.848, 9.371, 7.116]]}}, "structure_relaxed_by_dft": {"cubic_cell_side_angstrom": 10.029, "positions_angstrom": {"Al": [[0.765, 7.491, 3.879], [5.94, 7.09, 2.059], [3.02, 5.556, 5.295], [8.484, 6.599, 5.797], [4.236, 9.744, 7.239], [0.142, 3.708, 1.661], [3.585, 8.06, 3.33], [1.282, 3.686, 7.545], [6.238, 8.714, 4.758], [4.318, 2.858, 7.618], [6.938, 3.964, 1.828], [8.251, 5.993, 2.906], [1.154, 6.752, 1.011], [3.376, 8.706, 0.23]], "N": [[5.883, 3.952, 7.482], [6.407, 0.436, 4.26], [1.445, 5.006, 1.664], [4.639, 9.14, 8.974], [0.75, 8.144, 2.172], [6.394, 7.039, 0.232], [5.108, 1.279, 6.91], [5.98, 6.866, 7.743], [6.069, 3.807, 0.229], [3.124, 6.511, 6.955], [1.158, 5.245, 8.48], [2.549, 4.16, 4.211], [4.063, 5.262, 9.239], [3.733, 2.5, 9.627], [0.693, 2.14, 0.606]], "O": [[1.285, 1.21, 4.913], [8.373, 5.035, 8.649], [6.123, 3.057, 5.042], [7.656, 8.14, 5.619], [9.792, 9.955, 9.161], [8.655, 4.616, 1.799], [8.757, 0.306, 2.544], [0.297, 2.284, 8.009], [9.698, 6.912, 9.978], [4.942, 5.651, 5.45], [2.556, 0.212, 0.755], [7.557, 5.113, 5.747], [2.632, 2.453, 2.138], [0.185, 3.899, 6.11], [4.027, 7.881, 1.644], [8.188, 2.001, 9.311], [0.621, 8.778, 5.177], [4.892, 8.481, 6.043], [0.159, 2.884, 3.252], [5.308, 7.74, 3.656], [2.496, 6.887, 4.171], [2.836, 3.405, 6.869], [7.284, 9.159, 8.746], [9.357, 7.032, 7.292], [7.685, 7.601, 2.526], [6.546, 0.059, 1.403], [2.84, 9.527, 3.979], [4.105, 4.447, 1.852], [2.325, 7.326, 9.666], [7.076, 2.385, 2.457], [7.769, 1.289, 6.407], [2.556, 9.781, 6.774], [6.526, 5.427, 2.763], [9.421, 6.36, 4.264]], "Si": [[6.282, 1.49, 5.629], [4.739, 6.924, 6.66], [2.467, 1.846, 0.592], [4.376, 4.016, 0.281], [1.922, 9.787, 5.32], [9.763, 1.531, 9.359], [2.703, 6.057, 8.572], [7.188, 0.818, 2.745], [9.665, 6.041, 8.602], [6.025, 8.083, 8.965], [2.651, 4.143, 2.505], [6.067, 4.458, 5.889]], "Ti": [[6.208, 5.388, 9.061], [1.112, 3.08, 4.74]], "Y": [[0.89, 0.472, 2.62], [8.295, 3.271, 7.318], [8.519, 8.674, 0.858], [6.122, 1.24, 9.662], [8.829, 9.387, 7.139]]}}, "run_times": ["a learned potential's quench at 7 K/ps in LAMMPS, 4 melts to a run, 4 runs (400 atoms): 2,857 to 3,381 s each on 4 vCPUs (Intel Xeon).", "a learned potential's quench of 6 small cells in LAMMPS (82 atoms): 317 s on 4 vCPUs (AMD EPYC).", "r²SCAN relaxation, 6 runs (77 to 82 atoms): 22 to 135 s each on 16 vCPUs (AMD EPYC).", "r²SCAN single point, 6 runs (77 to 82 atoms): 9 to 19 s each on 16 vCPUs (AMD EPYC, Intel Xeon).", "HSE06 single point, 6 runs (77 to 82 atoms): 14 to 26 s each on 16 vCPUs (AMD EPYC, Intel Xeon)."]}